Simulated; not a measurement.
{"formula": "Ba3In2Se6", "space_group": "C2/c", "property": "orbital make-up of the electronic states", "method": {"name": "r²SCAN+rVV10, with Löwdin's projections of the states", "program": "our DFT code", "known_error": "In our tests on 61 crystals, our DFT code and VASP agreed within 0.05 eV on a centre and 1 point on a share nine times in ten, but another choice of orbitals often changes a share by 10 to 60% of itself, and typically moves a centre by 0.1 eV, or by 0.3 for an early metal's d and 0.7 for a metal's p."}, "notes": ["Our DFT code projects the states on free atoms' orbitals, made orthogonal by Löwdin's method, and our own script averages over energy, so counts and shares are approximate.", "A shell's centre is the mean energy of the middle 80% of its filled states, over all its element's atoms, and its marks are the means around their 10% and 90% points. Its count includes its share of the bonds, so a formally empty shell has one too.", "Energies are from the valence-band top, and states are counted down to −17 eV. A shell may have gaps between its marks, so its centre is a mean and needn't be a level. Weight in a distant band can pull a mark far out, and the centre too.", "The shares of the highest filled and the lowest empty state are means over any states that are degenerate with them. Those within 0.3 eV can differ, since a flatter band nearby can outweigh that state.", "The rest of the states lies in shells that aren't named, such as most elements' outer s, or in no orbital, as between the atoms. At the lowest empty state it is so large that the named shells are a poor description. Most metals' empty p shells aren't projected on, so their neighbours' counts and shares take in part of that weight.", "The empty d shell of Ba is projected on for the shares, and not for the counts.", "The d shell of Ba is wide enough to take in part of the neighbours' states, so its weight in the filled states can be too high.", "These states are calculated without spin–orbit coupling, which would split Ba 5p, In 5p and Se 4p.", "The remaining notes are on the crystal's structure and ground state.", "The gap in r²SCAN+rVV10 is typically 20 to 30% too narrow, by our tests."], "structure": {"cell": {"a": 9.678, "b": 15.28, "c": 9.442, "beta": 90.11}, "sites": [["Ba", "4e", 0, 0.0408, 0.25], ["Ba", "8f", 0.0881, 0.3614, 0.0064], ["In", "8f", 0.18, 0.1597, 0.5868], ["Se", "8f", 0.0781, 0.1382, 0.9531], ["Se", "8f", 0.1697, 0.462, 0.3181], ["Se", "8f", 0.2199, 0.3172, 0.6776]], "relaxed_in": "r²SCAN+rVV10", "starting_structure": "a guess, made by putting other elements into a known structure and scaling its cell"}, "values": {"filled_shells": {"Ba 5p": {"electrons_per_atom": 6.0, "centre_eV": -12.49, "lower_mark_eV": -13.0, "upper_mark_eV": -11.5}, "In 5s": {"electrons_per_atom": 1.0, "centre_eV": -5.82, "lower_mark_eV": -12.4, "upper_mark_eV": -4.1}, "In 5p": {"electrons_per_atom": 1.7, "centre_eV": null, "lower_mark_eV": null, "upper_mark_eV": -1.4}, "Se 4p": {"electrons_per_atom": 5.0, "centre_eV": -1.46, "lower_mark_eV": -3.6, "upper_mark_eV": -0.4}}, "shares_within_0.3_eV_of_the_valence_band_top_percent": {"Se 4p": 91, "Ba 5d": 5, "In 5p": 1, "the rest": 3}, "shares_within_0.3_eV_of_the_conduction_band_bottom_percent": {"In 5s": 29, "Se 4p": 24, "Ba 5d": 18, "In 5p": 2, "the rest": 28}, "shares_of_the_highest_filled_state_percent": {"Se 4p": 93, "Ba 5d": 4, "In 5p": 1, "the rest": 2}, "shares_of_the_lowest_empty_state_percent": {"In 5s": 21, "Se 4p": 19, "Ba 5d": 8, "In 5p": 1, "the rest": 52}}, "ground_state": {"method": "r²SCAN+rVV10", "program": "our DFT code", "energy_above_hull_meV_per_atom": 36, "magnetic_order": "none"}, "notes_on_the_results": {"notes": ["Part of In 5p lies far down, among the s bands, which pull its lower mark down to −12.4 eV, and can pull its centre too, which comes out at −5.12 eV, so neither is given as a value.", "The highest energy at which Ba 5p holds most of the states is −12.05 eV, with no empty range between that and the next filled states."]}, "run_times": {"this_property": ["Our DFT code, r²SCAN+rVV10 single point with density of states, 2 runs (22 atoms, 3×3×3 k-mesh, 294-point k-mesh for the density of states): 63 to 97 s each on 16 vCPUs (AMD EPYC).", "Of these, the runs added for the analysis of the shells (methods run: r²SCAN+rVV10) used 26 vCPU-minutes.", "Of these, the runs added for the analysis of the band edges (methods run: r²SCAN+rVV10) used 17 vCPU-minutes.", "A calculation may also rest on runs that weren't added for it."]}}